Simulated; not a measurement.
{"formula": "Y3IrAg2", "space_group": "Cmmm", "property": "orbital make-up of the electronic states", "method": {"name": "r²SCAN, with Löwdin's projections of the states", "program": "our DFT code", "known_error": "In our tests on 61 crystals, our DFT code and VASP agreed within 0.05 eV on a centre and 1 point on a share nine times in ten, but another choice of orbitals often changes a share by 10 to 60% of itself, and typically moves a centre by 0.1 eV, or by 0.3 for an early metal's d and 0.7 for a metal's p."}, "notes": ["Our DFT code projects the states on free atoms' orbitals, made orthogonal by Löwdin's method, and our own script averages over energy, so counts and shares are approximate.", "A shell's centre is the mean energy of the middle 80% of its filled states, over all its element's atoms, and its marks are the means around their 10% and 90% points. Its count includes its share of the bonds, so a formally empty shell has one too.", "Energies are from the Fermi level, and states are counted down to −12 eV, or −17 for Y 4d. A shell may have gaps between its marks, so its centre is a mean and needn't be a level. Weight in a distant band can pull a mark far out, and the centre too.", "Densities of states are of both spins, and are converged to about 5%, except beside narrow peaks and in dips. Those at the Fermi level are averaged over about 0.1 eV, so beside a steep edge they take in its tail.", "The rest of the states lies in shells that aren't named, such as most elements' outer s, or in no orbital, as between the atoms. Most metals' empty p shells aren't projected on, so their neighbours' counts and shares take in part of that weight.", "The d shell of Y is wide enough to take in part of the neighbours' states, so its weight in the filled states and at the Fermi level can be too high.", "These states are calculated without spin–orbit coupling, which would split Ir 5d."], "structure": {"cell": {"a": 4.998, "b": 14.931, "c": 7.213}, "sites": [["Y", "4k", 0, 0, 0.237], ["Y", "8n", 0, 0.3283, 0.2322], ["Ir", "4i", 0, 0.1632, 0], ["Ag", "2b", 0.5, 0, 0], ["Ag", "2c", 0.5, 0, 0.5], ["Ag", "4j", 0, 0.1668, 0.5]], "relaxed_in": "r²SCAN", "starting_structure": "a guess, made by putting other elements into another crystal's structure, and relaxing or resizing it with learned potentials"}, "values": {"filled_shells": {"Y 4d": {"electrons_per_atom": 2.1, "centre_eV": -2.27, "lower_mark_eV": -5.0, "upper_mark_eV": -0.3}, "Ir 5d": {"electrons_per_atom": 8.1, "centre_eV": -2.59, "lower_mark_eV": -3.4, "upper_mark_eV": -1.6}, "Ag 4d": {"electrons_per_atom": 9.7, "centre_eV": -5.3, "lower_mark_eV": -5.6, "upper_mark_eV": -4.7}}, "states_at_the_fermi_level_per_eV_per_atom": 0.62, "mean_states_per_eV_per_atom_in_ranges_from_the_fermi_level": {"−1.5 to 0 eV": 0.48, "−0.3 to 0 eV": 0.59, "0 to 0.3 eV": 0.64, "0 to 1.5 eV": 0.73}, "shares_at_the_fermi_level_percent": {"Y 4d": 57, "Ir 5d": 10, "Ag 4d": 4, "the rest": 29}, "states_at_the_fermi_level_per_eV_per_atom_of_its_element": {"Y 4d": 0.72, "Ir 5d": 0.36, "Ag 4d": 0.067}}, "ground_state": {"method": "r²SCAN", "program": "our DFT code", "energy_above_hull_meV_per_atom": 10, "magnetic_order": "none"}, "notes_on_the_results": {"notes": ["Within 1.5 eV of the Fermi level the density of states, per eV and atom and averaged over about 0.1 eV, is highest (0.91) at +1.30 eV. Within 1.5 eV of the Fermi level it is lowest (0.27) at −1.25 eV."]}, "run_times": {"this_property": ["Our DFT code, r²SCAN single point with density of states (12 atoms, 320 k-points, 1,764-point k-mesh for the density of states): 70 s on 16 vCPUs (Intel Xeon)."]}}